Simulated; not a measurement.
{"property": "energy of slip along a plane", "host": "MoSi2", "host_structure": "C11b", "slip": "slip by [1 0 0] on (0 1 1)", "condition": "+3% of normal strain", "series": ["The slip by [1 0 0] on (0 1 1) in C11b MoSi2, by normal strain"], "definition": "It's the generalised stacking-fault energy: the excess over the perfect crystal, for each unit of area, as the crystal above a plane slips on that below. Its highest value is the unstable fault energy, and isn't a dislocation's Peierls barrier. On the straight path the atoms and the cell relax only along the normal. Its second half mirrors its first. On the free path they also relax sideways, at right angles to the vector. No atom relaxes along the vector, and the plane keeps its smallest cell, so a lower route may exist. Where the plane has unlike gaps between its layers of atoms, the curve is for one of them, which the structure shows. The strain lies along the normal, with the plane's lattice held. Every functional's energy is at r²SCAN's constant normal stress, and counts the work done against that, which is most of the strain's effect, so their agreement on it says little.", "method": "r²SCAN, with plane waves and PAW, in a leaning periodic cell of 21 atoms with no vacuum, and one slip plane in its 21 Å. The learned potential PET-MAD mapped 121 shifts, up to 1.1 Å to either side of the straight path, in the unstrained neutral crystal, in each of 2 gaps between atomic planes, and chose the gap. Its lowest route gave the free path's starts. The plane waves faded out smoothly about a cutoff of 450 eV, with Gaussian smearing of 0.2 eV, and energies are taken to zero width. It was relaxed on 10×7×2 k-points, and its energy is on 18×13×2. The DFT code's search for lower electronic states ran on each final structure, and included magnetic ones. PBEsol, RPBE and LDA repeated the highest points as single points on r²SCAN's structures, at 300, 300 and 300 eV. The structures were scaled by 0.998 for PBEsol, 1.010 for RPBE and 0.993 for LDA, which brings the pure host to that functional's own volume. There is no spin–orbit coupling, and no vibration or temperature. Neighbours are listed out to 3.14 Å, or to 1.22 times the nearest one's distance if that is more.", "known_errors": "The energy of slip hasn't been checked against measurements. Cells half as long again moved six curves' tops by 0.3% on average. A search on a wider grid, with about four times the points, found no lower unbroken path for any of 20 curves drawn at random. The effect of strain or of carriers hasn't been checked against measurements.", "geometry_r2SCAN": {"vector_in_the_printed_cells_ang": [-3.202, 0.0, 0.0], "its_length_ang": 3.202, "gap_between_the_atomic_planes_ang": 0.997}, "straight_path": {"highest_energy_mJ_per_m2": {"r2SCAN": 1532, "PBEsol": 1605, "RPBE": 1346, "LDA": 1604}, "agreement": "The methods agree on the sign. They span 259, or 17% of their mean size.", "its_share_of_the_vector": 0.5, "steepest_slope_r2SCAN_GPa": 18.23, "curve_r2SCAN": {"share_of_the_vector": [0.083, 0.167, 0.25, 0.333, 0.417, 0.5], "energy_mJ_per_m2": [242, 714, 1130, 1410, 1514, 1532], "restoring_stress_GPa": [15.93, 17.42, 13.42, 6.44, 1.68, 0.0], "expansion_along_the_normal_ang": [0.03, 0.11, 0.2, 0.33, 0.44, 0.47], "shortest_distance_across_the_plane_ang": ["Si–Si 2.52", "Si–Si 2.48", "Si–Si 2.48", "Si–Si 2.49", "Si–Si 2.51", "Si–Si 2.51"]}, "at_the_highest_point_r2SCAN": {"on_the_coarser_mesh_mJ_per_m2": 1545, "nearest_inequivalent_atoms": [{"element": "Mo", "height_ang": -4.82, "neighbours_ang": "2 Si at 2.610, 5 Si at 2.629, 1 Si at 2.647, 2 Si at 2.677", "bader_charge_e": 0.21}, {"element": "Si", "height_ang": -3.77, "neighbours_ang": "2 Mo at 2.579, 1 Si at 2.584, 2 Mo at 2.627, 2 Si at 2.643, 1 Mo at 2.647, 2 Si at 2.689", "bader_charge_e": -0.07}, {"element": "Si", "height_ang": -2.76, "neighbours_ang": "2 Si at 2.569, 2 Mo at 2.579, 1 Si at 2.584, 1 Mo at 2.599, 2 Si at 2.643, 2 Mo at 2.677", "bader_charge_e": -0.08}, {"element": "Mo", "height_ang": -1.83, "neighbours_ang": "4 Si at 2.579, 3 Si at 2.598, 1 Si at 2.618, 1 Si at 2.745", "bader_charge_e": 0.22}, {"element": "Si", "height_ang": -0.85, "neighbours_ang": "1 Si at 2.510, 2 Si at 2.569, 2 Mo at 2.598, 1 Mo at 2.618, 1 Mo at 2.745", "bader_charge_e": -0.18}], "cell_ang": [[3.202, 0.0, 0.0], [1.601, 4.224, 0.0], [-1.601, -0.045, 21.833]], "atoms_ang": ["Si 1.601 0.583 0.427", "Mo 1.601 3.011 1.447", "Si 3.202 1.215 2.487", "Si 3.202 3.594 3.481", "Mo 1.601 1.798 4.492", "Si 0.000 0.001 5.548", "Si 3.202 2.380 6.557", "Mo 1.601 0.584 7.484", "Si 1.601 3.012 8.464", "Si 1.601 1.167 10.167", "Mo 1.601 3.595 11.147", "Si 0.000 1.799 12.074", "Si 3.202 4.178 13.084", "Mo 1.601 2.382 14.139", "Si 0.000 0.586 15.150", "Si 0.000 2.965 16.144", "Mo 1.601 1.168 17.185", "Si 1.601 3.596 18.204", "Si 0.000 1.751 19.204", "Mo 3.202 4.179 20.232", "Si 1.601 2.383 21.261"]}}, "free_path": "It leapt 1.6 Å sideways between two points, past a ridge that wasn't calculated, so it gives no barrier.", "perfect_crystal_r2SCAN": {"space_group": "I4/mmm (139)", "unstrained_cell_to_which_the_indices_refer": {"a_ang": 3.202, "b_ang": 3.202, "c_ang": 7.818, "alpha": 90.0, "beta": 90.0, "gamma": 90.0}, "bulk_modulus_at_fixed_shape_and_sites_GPa": 222, "stress_xx_yy_zz_GPa_tension_positive": [2.9, 2.3, 12.2], "atoms": [{"element": "Si", "neighbours_ang": "1 Si at 2.579, 2 Mo at 2.616, 1 Mo at 2.637, 2 Si at 2.638, 2 Mo at 2.646, 2 Si at 2.681", "bader_charge_e": -0.1}, {"element": "Mo", "neighbours_ang": "4 Si at 2.616, 2 Si at 2.637, 4 Si at 2.646", "bader_charge_e": 0.19}]}, "run_times": ["r²SCAN relaxation of the perfect crystal, in the DFT code (3 atoms): 56 s on 8 vCPUs (AMD EPYC).", "a search of paths of slip on the learned potential PET-MAD (12 atoms): 37 s on 16 vCPUs (Intel Xeon).", "r²SCAN single points of the perfect crystal, in the DFT code (21 atoms): 372 s on 8 vCPUs (Intel Xeon).", "r²SCAN relaxations and single points along a slip, in the DFT code, 3 runs (21 atoms): 778 to 4,121 s each on 16 vCPUs (AMD EPYC, Intel Xeon).", "PBEsol search for the perfect crystal's volume, in the DFT code (3 atoms): 12 s on 8 vCPUs (AMD EPYC).", "PBEsol single points on r²SCAN's structures, in the DFT code (21 atoms): 409 s on 16 vCPUs (Intel Xeon).", "RPBE search for the perfect crystal's volume, in the DFT code (3 atoms): 15 s on 8 vCPUs (AMD EPYC).", "RPBE single points on r²SCAN's structures, in the DFT code (21 atoms): 187 s on 16 vCPUs (AMD EPYC).", "LDA search for the perfect crystal's volume, in the DFT code (3 atoms): 12 s on 8 vCPUs (AMD EPYC).", "LDA single points on r²SCAN's structures, in the DFT code (21 atoms): 199 s on 16 vCPUs (AMD EPYC)."]}